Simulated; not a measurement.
{"series": "Adsorption of light diatomic gases on hydroxylated monoclinic HfO₂(001), with 7.6 bridging OH per nm²", "what_changes": "the molecule", "about": "These values are gathered from the members' own records, and the series may have further members that aren't given here. A pair of members is compared in the methods that have both. The methods disagree on it if two put it in opposite orders, each by more than any stated margin, and it's otherwise too close to tell if one is within that margin. Signs are counted likewise. A percentage is null where the mean size is within the margin. Agreement between methods doesn't show that they're right.", "quantities": [{"quantity": "adsorption energy, in eV", "methods_and_checks": ["Plane-wave PAW DFT, with one adsorbate in a periodic slab's cell. A learned potential proposed the poses, r²SCAN+rVV10 relaxed the best, and the other functionals took its lowest structure, which they relaxed again on metals and left as it was elsewhere, so another form may be lower in them. Each value is for the lowest structure found in which the adsorbate stays whole, counted from the clean slab and the free adsorbate, and is negative for binding. A member that reacted in every start, or in effect in its lowest structure, is missing. Reactions weren't searched for and no barrier was calculated, so a member with no remark on a lower product may be only metastable too. Members can also differ in their cell, as each one's coverage shows, and unlike surfaces in their slab's thickness and in how fully they're ended."], "members": [{"member": "H2", "note": "0.9 per nm²; no bond to the surface; its class is unchecked against measurements", "r²SCAN+rVV10": -0.13, "rev-vdW-DF2": -0.09, "RPBE-D3": -0.13, "HSE06-D3": -0.13, "ωB97M-V": -0.14}, {"member": "N2", "note": "0.9 per nm²; N bonded to the surface's Hf at 2.73 Å; its class is unchecked against measurements", "r²SCAN+rVV10": -0.25, "rev-vdW-DF2": -0.17, "RPBE-D3": -0.12, "HSE06-D3": -0.21, "ωB97M-V": -0.24}, {"member": "CO", "note": "0.9 per nm²; C bonded to the surface's Hf at 2.52 Å; its class is unchecked against measurements", "r²SCAN+rVV10": -0.46, "rev-vdW-DF2": -0.37, "RPBE-D3": -0.24, "HSE06-D3": -0.4, "ωB97M-V": -0.37}, {"member": "NO", "note": "0.9 per nm²; N bonded to the surface's Hf at 2.50 Å, hydrogen-bonded; its class is unchecked against measurements", "r²SCAN+rVV10": -0.51, "rev-vdW-DF2": -0.45, "RPBE-D3": -0.31, "HSE06-D3": -0.34, "ωB97M-V": -0.33}, {"member": "O2", "note": "0.9 per nm²; O partly bonded to the surface's Hf at 3.01 Å, hydrogen-bonded; its class is unchecked against measurements", "r²SCAN+rVV10": -0.22, "rev-vdW-DF2": -0.13, "RPBE-D3": -0.1, "HSE06-D3": -0.13, "ωB97M-V": -0.19}], "agreement": {"margin": 0.05, "all methods": {"on_each_member's_sign": {"agree": 5, "disagree": 0}, "on_each_pair's_order": {"agree": 6, "disagree": 1, "too_close_to_tell": 3}}, "rev-vdW-DF2 against r²SCAN+rVV10": {"on_each_member's_sign": {"agree": 5, "disagree": 0}, "on_each_pair's_order": {"agree": 7, "disagree": 0, "too_close_to_tell": 3}, "mean_difference": 0.072, "mean_absolute_difference_as_percent_of_the_mean_size": 22.9, "mean_absolute_difference_in_changes_between_members_as_percent_of_their_mean_size": 13.0}, "RPBE-D3 against r²SCAN+rVV10": {"on_each_member's_sign": {"agree": 5, "disagree": 0}, "on_each_pair's_order": {"agree": 6, "disagree": 0, "too_close_to_tell": 4}, "mean_difference": 0.134, "mean_absolute_difference_as_percent_of_the_mean_size": 42.7, "mean_absolute_difference_in_changes_between_members_as_percent_of_their_mean_size": 52.0}, "HSE06-D3 against r²SCAN+rVV10": {"on_each_member's_sign": {"agree": 5, "disagree": 0}, "on_each_pair's_order": {"agree": 7, "disagree": 0, "too_close_to_tell": 3}, "mean_difference": 0.072, "mean_absolute_difference_as_percent_of_the_mean_size": 22.9, "mean_absolute_difference_in_changes_between_members_as_percent_of_their_mean_size": 39.0}, "ωB97M-V against r²SCAN+rVV10": {"on_each_member's_sign": {"agree": 5, "disagree": 0}, "on_each_pair's_order": {"agree": 7, "disagree": 0, "too_close_to_tell": 3}, "mean_difference": 0.06, "mean_absolute_difference_as_percent_of_the_mean_size": 20.4, "mean_absolute_difference_in_changes_between_members_as_percent_of_their_mean_size": 46.0}}}]}